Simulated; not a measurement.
{"step": "CH3C(CH)CH2* + O* → CH3C(CH)CH* + OH*", "face": "W(110)", "method": "r²SCAN+rVV10 single points in two plane-wave PAW programs, our DFT code and VASP 6.6.1 (at 600 eV, mostly on its GW or hard potentials, with real-space projectors and from a rough start in RPBE), on a saddle and the minima on its two sides, as rev-vdW-DF2 made them from a learned potential's path. They share the slab of 64 atoms, the k-mesh and the smearing. Both values are without spin, so that they can be compared. rev-vdW-DF2 found no moment at the saddle, though r²SCAN may have a lower, magnetic state. The minima needn't be the lowest states of the reactants and products, and a star marks what is adsorbed. This tests the programs, and says nothing of the functional's own error.", "bonded": {"before": "C to 3 W; H to 1 W (×2); C to 1 W; C to 2 W; O to 3 W", "top": "C to 3 W; H to 1 W (×2); C to 1 W; C to 2 W; O to 3 W", "after": "C to 3 W; H to 1 W; C to 1 W; C to 2 W; O to 2 W"}, "top_above_the_minimum_before_it_eV": {"our DFT code": 1.001, "VASP": 0.999, "difference": "0.002 eV, 0.2% of their mean size"}, "top_above_the_minimum_after_it_eV": {"our DFT code": 0.391, "VASP": 0.385, "difference": "0.006 eV, 1.5% of their mean size"}, "run_times": ["r²SCAN+rVV10 single point on a slab in our DFT code, with a search for lower electronic states, 3 runs (75 atoms): 174 to 683 s each on 16 vCPUs (AMD EPYC, Intel Xeon)."]}